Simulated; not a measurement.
{"subject": "Segregation of Zn to the (20-21)[1-210] symmetric tilt boundary of Ru (hcp)", "series": ["Guests at the (20-21)[1-210] symmetric tilt boundary of Ru (hcp), in which the guest changes", "Zn at the grain boundaries of Ru (hcp), in which the boundary changes", "Zn at the (20-21)[1-210] symmetric tilt boundary of hcp metals, in which the host changes"], "method": "Plane-wave PAW r²SCAN, at a cutoff of 450 eV, with no spin–orbit coupling, zero-point energy or entropy. The periodic cell has 132 sites and one guest for every 0.72 nm² of the boundary, 8.1 Å from its images. Its size is fixed, and its second boundary, whose atoms are held, is 12.5 Å away. The learned potential PET-MAD proposed forms at the boundary from 23 starts. r²SCAN relaxed 6 of those forms, mostly the likeliest to be lowest. The perfect crystal, in a cell of 96 sites, was searched likewise. The starts had the guest both on sites and in holes, and an atom that it replaces goes to the perfect crystal. A guest beside a vacancy wasn't tried, and a large one may lie lower there. Relaxations ran to 0.015 eV/Å, looser than the program's default, on 5 k-points with a Gaussian smearing of 0.25 eV. Each energy is a single point on 33 k-points, at a smearing of 0.15 eV, with a search for lower electronic states, extrapolated to no smearing. In those the program solves a few k-points and interpolates to the rest, which isn't its default, and the search's trials take a coarser mesh. The other cells' meshes are about as dense. The other methods are such single points on r²SCAN's lowest structures, scaled to their own volume of Ru: PBEsol (360 eV, lengths × 0.9954) and RPBE (360 eV, lengths × 1.0116). Neighbours are an element's atoms up to 1.25 times as far as its nearest. A segregation energy is a form's energy less that of the guest's lowest form in the perfect crystal, so a negative one means that the boundary binds it. Whether the guest would dissolve or precipitate isn't tested.", "known_errors": "In our tests on 14 cases in metals, twice the area moved the lowest segregation energy by 0.04 eV on average (6% of the mean size, and at most 0.20 eV), and the change in the work of separation by 0.05 eV on average (5% of the mean size, and at most 0.39 eV). Harder searches on other potentials found a form over 0.05 eV lower, in the bulk or at the boundary, in none of 40 random cases, and on the faces in 1 of 40.", "lab_check": "This sort missed its lab check, of segregation energies in metals. Differences between guests' enthalpies in one metal were off by 0.43 eV, or 139% of their measured size. The median of three of our higher-energy boundaries stood for a polycrystal. Ours is the lowest site's energy at 0 K, while a measurement is made hot, and averages over many sites.", "clean_boundary": {"method": "r²SCAN", "crystal": "hcp", "disorientation_deg": 30.73, "energy_J_m2": 1.03, "excess_volume_A": 0.12, "work_of_separation_J_m2": 5.5, "roomiest_hole_radius_A": 2.03, "roomiest_hole_radius_in_the_bulk_A": 1.89, "repeat_in_coincidence_cells": 1, "found_by": "A search of 1,447 trials on interatomic potentials, ranked by the learned PET-MAD, varied the grains' slide, the boundary's number of atoms and its repeat, at the crystal's composition. r²SCAN relaxed the lowest candidates, and this is the lowest of those that ended soundly, or the simplest that ties with it."}, "in_the_perfect_crystal": [{"form": "in place of Ru", "r²SCAN": {"site_without_the_guest": {"neighbours": "12 Ru at a mean 2.67 Å", "Voronoi_volume_A3": 13.5}, "guest_to_neighbours_A": {"Ru": [2.67, 2.67, 2.67, 2.67, 2.67, 2.67, 2.72, 2.72, 2.72, 2.72, 2.72, 2.72]}, "guest_Voronoi_volume_A3": 13.8, "largest_move_of_the_host_A": 0.03, "guest_Bader_charge_e": 0.32}}], "at_the_boundary": [{"form": "in place of Ru, on the plane (the roomiest site)", "such_places_per_nm2": 4.18, "r²SCAN": {"site_without_the_guest": {"neighbours": "12 Ru at a mean 2.73 Å", "Voronoi_volume_A3": 14.7}, "guest_to_neighbours_A": {"Ru": [2.69, 2.7, 2.7, 2.7, 2.73, 2.73, 2.79, 2.79, 2.82, 2.82, 2.82, 2.82]}, "guest_Voronoi_volume_A3": 15.1, "largest_move_of_the_host_A": 0.04}}, {"form": "in place of Ru, 1.3 Å from the plane", "such_places_per_nm2": 8.37, "r²SCAN": {"site_without_the_guest": {"neighbours": "11 Ru at a mean 2.65 Å", "Voronoi_volume_A3": 13.9}, "guest_to_neighbours_A": {"Ru": [2.65, 2.66, 2.67, 2.67, 2.67, 2.67, 2.67, 2.71, 2.71, 2.72, 2.72]}, "guest_Voronoi_volume_A3": 14.3, "largest_move_of_the_host_A": 0.05, "guest_Bader_charge_e": 0.29}}, {"form": "in place of Ru, 1.2 Å from the plane", "such_places_per_nm2": 8.37, "r²SCAN": {"site_without_the_guest": {"neighbours": "10 Ru at a mean 2.62 Å", "Voronoi_volume_A3": 13.9}, "guest_to_neighbours_A": {"Ru": [2.45, 2.59, 2.59, 2.6, 2.6, 2.63, 2.64, 2.74, 2.74, 2.75]}, "guest_Voronoi_volume_A3": 14.0, "largest_move_of_the_host_A": 0.04, "guest_Bader_charge_e": 0.24}}, {"form": "in place of Ru, 2.2 Å from the plane", "such_places_per_nm2": 8.37, "r²SCAN": {"site_without_the_guest": {"neighbours": "12 Ru at a mean 2.67 Å", "Voronoi_volume_A3": 13.5}, "guest_to_neighbours_A": {"Ru": [2.63, 2.63, 2.67, 2.67, 2.67, 2.68, 2.69, 2.7, 2.7, 2.75, 2.75, 2.8]}, "guest_Voronoi_volume_A3": 13.8, "largest_move_of_the_host_A": 0.05, "guest_Bader_charge_e": 0.31}}, {"form": "in place of Ru, 3.4 Å from the plane (the tightest site)", "such_places_per_nm2": 8.37, "r²SCAN": {"site_without_the_guest": {"neighbours": "12 Ru at a mean 2.66 Å", "Voronoi_volume_A3": 13.3}, "guest_to_neighbours_A": {"Ru": [2.62, 2.63, 2.65, 2.65, 2.65, 2.68, 2.68, 2.68, 2.68, 2.73, 2.74, 2.74]}, "guest_Voronoi_volume_A3": 13.6, "largest_move_of_the_host_A": 0.06, "guest_Bader_charge_e": 0.31}}, {"form": "in place of Ru, 2.4 Å from the plane", "such_places_per_nm2": 8.37, "r²SCAN": {"site_without_the_guest": {"neighbours": "12 Ru at a mean 2.69 Å", "Voronoi_volume_A3": 13.7}, "guest_to_neighbours_A": {"Ru": [2.62, 2.63, 2.63, 2.63, 2.69, 2.73, 2.74, 2.74, 2.77, 2.77, 2.81, 2.82]}, "guest_Voronoi_volume_A3": 14.1, "largest_move_of_the_host_A": 0.06, "guest_Bader_charge_e": 0.31}}], "cohesion": {"method": "The cell is parted at the weakest cut that was found for the clean boundary (others may be as weak) by 13 Å of vacuum, with a dipole correction, and relaxed. The change in the work of separation is the guest's energy on the faces less that in its lowest form at the boundary (Rice and Wang's measure), so a positive one strengthens it and a negative one embrittles it. This is ideal brittle parting, with no plasticity, and it matters only as far as the guest gathers there. r²SCAN relaxed 3 of the potential's forms on the faces.", "lab_check": "This sort passed its lab check, of the sign of a guest's effect on cohesion in metals. Most of those measurements are loose, and the size of the change is unchecked.", "doubts": ["Some of these results are doubtful; see the notes after them."], "with_the_guest_in_its_lowest_form_on_or_just_under_either_face": {"form": "in place of Ru, 0.1 Å beyond the outermost plane of a face", "r²SCAN": {"site_without_the_guest": {"neighbours": "8 Ru at a mean 2.63 Å"}, "guest_to_neighbours_A": {"Ru": [2.64, 2.64, 2.65, 2.65, 2.75, 2.75, 2.78, 2.78]}, "largest_move_of_the_host_A": 0.07, "guest_Bader_charge_e": 0.21, "change_in_work_function_eV": -0.05, "segregation_energy_eV": -1.58}, "change_in_work_of_separation_eV_per_guest": {"r²SCAN": -0.82, "PBEsol": -0.91, "RPBE": -0.8}, "at_this_coverage": {"r²SCAN": {"J_m2": -0.18, "percent_of_the_clean_work": -3.3}}, "agreement": "The methods agree on the sign. In r²SCAN, PBEsol and RPBE it lowers the work of separation of the boundary. They span 0.11 eV, or 12% of the largest."}, "with_the_guest_left_where_that_cut_finds_it": {"form": "in place of Ru, in the outermost plane of a face", "r²SCAN": {"site_without_the_guest": {"neighbours": "8 Ru at a mean 2.63 Å"}, "guest_to_neighbours_A": {"Ru": [2.65, 2.68, 2.69, 2.73, 2.74, 2.76, 2.78, 2.78]}, "largest_move_of_the_host_A": 0.03, "guest_Bader_charge_e": 0.21, "change_in_work_function_eV": -0.05, "segregation_energy_eV": -1.51}, "change_in_work_of_separation_eV_per_guest": {"r²SCAN": -0.76, "PBEsol": -0.84, "RPBE": -0.74}, "at_this_coverage": {"r²SCAN": {"J_m2": -0.17, "percent_of_the_clean_work": -3.1}}, "agreement": "The methods agree on the sign. In r²SCAN, PBEsol and RPBE it lowers the work of this parting, which isn't the easiest. They span 0.10 eV, or 12% of the largest."}, "notes_on_the_results": {"doubts": ["In r²SCAN, on the faces, the cell without the guest is magnetic, which may be an artefact."]}}, "structure": {"about": "The lowest form at the boundary, relaxed in r²SCAN, in Å, from the guest outwards. The boundary is normal to z.", "cell": [[8.112, 0.0, 0.0], [-4.056, 8.84, 0.0], [0.0, 0.0, 25.071]], "atoms": "Zn 0.00 0.00 0.00; Ru -1.38 2.31 0.00; Ru 1.38 2.32 0.00; Ru 0.00 -2.45 -1.14; Ru 0.00 -2.45 1.14; Ru -2.73 0.02 0.00; Ru 2.73 0.02 0.00; Ru 0.00 1.69 -2.21; Ru 0.00 1.69 2.22; Ru -1.36 -0.57 2.40; Ru -1.36 -0.58 -2.40; Ru 1.36 -0.58 -2.40; Ru 1.36 -0.57 2.40; Ru -2.70 -2.43 -1.18; Ru -2.70 -2.43 1.18; Ru 2.71 -2.43 1.18; Ru 2.71 -2.43 -1.18; Ru -2.70 1.67 -2.20; Ru -2.70 1.67 2.21; Ru 2.70 1.67 -2.20; Ru 2.70 1.67 2.21; Ru 0.00 4.16 -1.32; Ru 0.00 4.16 1.32; Ru -4.05 2.30 0.00; Ru 4.06 -0.57 -2.37; Ru 4.06 -0.57 2.37; Ru -1.35 -3.05 -3.39; Ru -1.35 -3.05 3.40; Ru 1.35 -3.05 -3.39; Ru 1.35 -3.05 3.40; Ru 0.00 -1.19 -4.65; Ru 0.00 -1.18 4.66; Ru -1.35 1.07 -4.49; Ru 1.36 1.07 -4.49; Ru -1.35 1.07 4.49; Ru 1.36 1.07 4.49; Ru -2.70 4.16 1.33; Ru -2.70 4.16 -1.33; Ru -1.35 3.53 3.53; Ru -1.35 3.53 -3.53; Ru 1.35 3.53 -3.53; Ru 1.35 3.53 3.53; Ru -2.69 -1.18 -4.65; Ru -2.69 -1.18 4.65; Ru 2.70 -1.18 -4.65; Ru 2.70 -1.18 4.65; Ru 4.06 -3.04 -3.38; Ru 4.06 -3.04 3.38; Ru -4.05 1.07 -4.48; Ru -4.05 1.07 4.49; Ru -4.05 3.52 -3.52; Ru -4.05 3.52 3.52; Ru 0.00 2.91 -5.81; Ru 0.00 2.91 5.81; Ru 0.01 -3.67 -5.62; Ru 0.01 -3.67 5.62; Ru 0.01 0.45 -6.73; Ru 0.00 0.45 6.73; Ru -5.41 4.16 1.33; Ru -5.41 4.16 -1.33; Ru -2.70 2.91 -5.81; Ru -2.70 2.91 5.81; Ru 2.71 2.91 -5.81; Ru 2.71 2.91 5.81; Ru 2.71 -3.67 -5.62; Ru 2.71 -3.67 5.62; Ru -2.70 0.45 -6.73; Ru -2.70 0.45 6.73; Ru 2.71 0.45 -6.73; Ru 2.71 0.45 6.73; Ru -1.35 -1.81 6.92; Ru -1.35 -1.81 -6.92; Ru 1.35 -1.81 -6.92; Ru 1.36 -1.81 6.92; Ru 4.06 -1.81 -6.92; Ru 4.06 -1.81 6.92; Ru -1.35 2.29 -8.05; Ru -1.35 2.29 8.05; Ru 1.35 2.29 -8.05; Ru 1.35 2.30 8.05; Ru 5.41 -3.67 -5.62; Ru 5.41 -3.67 5.62; Ru -1.35 -4.30 -7.88; Ru -1.35 -4.29 7.88; Ru 1.36 -4.30 -7.88; Ru 1.36 -4.30 7.88; Ru -1.35 -0.16 -9.02; Ru 1.36 -0.16 -9.02; Ru -1.35 -0.16 9.02; Ru 1.36 -0.16 9.02; Ru -4.05 2.29 -8.05; Ru -4.05 2.29 8.05; Ru 0.00 -2.44 -9.15; Ru 0.00 -2.44 9.15; Ru -2.70 -2.44 9.15; Ru -2.70 -2.44 -9.15; Ru 2.71 -2.44 -9.15; Ru 2.71 -2.44 9.15; Ru 4.06 -4.29 -7.88; Ru 4.06 -4.29 7.88; Ru 4.06 -0.16 -9.02; Ru 4.06 -0.16 9.02; Ru 0.00 1.69 -10.33; Ru 0.00 1.69 10.33; Ru -2.70 1.69 -10.33; Ru 2.71 1.69 -10.33; Ru -2.70 1.69 10.33; Ru 2.71 1.69 10.33; Ru -1.35 3.93 -10.17; Ru -1.35 3.93 10.17; Ru 1.36 3.93 -10.17; Ru 1.36 3.93 10.17; Ru 0.00 -0.81 -11.20; Ru 0.00 -0.81 11.21; Ru -2.70 -0.81 -11.20; Ru -2.70 -0.81 11.21; Ru 2.71 -0.81 -11.20; Ru 2.71 -0.81 11.21; Ru -4.05 3.93 -10.17; Ru -4.05 3.93 10.17; Ru -1.35 -3.04 -11.36; Ru -1.35 -3.04 11.36; Ru 1.36 -3.04 -11.36; Ru 1.36 -3.04 11.36; Ru 4.06 -3.04 -11.36; Ru 4.06 -3.04 11.36; Ru -1.35 1.06 -12.53; Ru 1.36 1.06 -12.53; Ru 0.00 3.33 -12.53; Ru -4.05 1.06 -12.53; Ru -2.70 3.33 -12.53; Ru -5.40 3.33 -12.53"}, "run_times": ["relaxations with the learned potential PET-MAD, which propose the guest's sites, 3 runs (96 to 132 atoms): 131 to 309 s each on 16 vCPUs (AMD EPYC).", "r²SCAN relaxation, 11 runs (96 to 132 atoms): 79 to 970 s each on 8 vCPUs (AMD EPYC, Intel Xeon).", "r²SCAN single point, with a search for lower electronic states, in the DFT code, 2 runs (96 atoms): 659 to 870 s each on 8 vCPUs (AMD EPYC).", "PBEsol stresses of the perfect crystal, for its lattice, in the DFT code (2 atoms): 13 s on 16 vCPUs (AMD EPYC).", "PBEsol single point, with a search for lower electronic states, in the DFT code, 2 runs (96 atoms): 295 to 427 s each on 8 vCPUs (AMD EPYC).", "RPBE stresses of the perfect crystal, for its lattice, in the DFT code (2 atoms): 13 s on 16 vCPUs (AMD EPYC).", "RPBE single point, with a search for lower electronic states, in the DFT code, 2 runs (96 atoms): 255 to 439 s each on 8 vCPUs (AMD EPYC).", "r²SCAN single point, with a search for lower electronic states, in the DFT code, 7 runs (132 atoms): 791 to 1,718 s each on 16 vCPUs (AMD EPYC, Intel Xeon).", "PBEsol single point, with a search for lower electronic states, in the DFT code (132 atoms): 664 s on 16 vCPUs (Intel Xeon).", "PBEsol single point, with a search for lower electronic states, in the DFT code, 2 runs (132 atoms): 21 to 32 s each on one H200.", "RPBE single point, with a search for lower electronic states, in the DFT code (132 atoms): 521 s on 16 vCPUs (AMD EPYC).", "RPBE single point, with a search for lower electronic states, in the DFT code, 2 runs (132 atoms): 25 to 38 s each on one H200.", "r²SCAN relaxation, 5 runs (132 to 133 atoms): 348 to 535 s each on 16 vCPUs (AMD EPYC).", "r²SCAN single point, with a search for lower electronic states, in the DFT code, in which at least one calculation stopped for want of memory (132 atoms): 4,248 s on 16 vCPUs (AMD EPYC).", "r²SCAN single point, with a search for lower electronic states, in the DFT code (132 atoms): 178 s on one H200.", "r²SCAN single point, with a search for lower electronic states, in the DFT code, 2 runs (132 atoms): 148 to 261 s each on one H100.", "PBEsol single point, with a search for lower electronic states, in the DFT code, 2 runs (132 atoms): 33 to 37 s each on one H100.", "RPBE single point, with a search for lower electronic states, in the DFT code, 2 runs (132 atoms): 34 to 37 s each on one H100."]}